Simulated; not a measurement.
{"formula": "SrLa3Pd8", "space_group": "R3m", "property": "Bader charges", "method": {"name": "r²SCAN, with Bader's analysis of the density", "program": "our DFT code", "known_error": "In our tests on over 100 crystals, our DFT code's and VASP's mean charges of an element differed by 0.01 e in the median, and by about 0.3 e at most, in perchlorates, where our DFT code's match a calculation with all the electrons."}, "notes": ["A Bader charge is not an oxidation state: in a salt it's usually smaller, and in an alloy it also counts how the atoms share the space.", "Our own script averages the atoms' charges, and gives any maximum of the density on a bond between two like atoms of a non-metal or metalloid to those atoms.", "Electrons between the atoms, as in an electride, count as an atom's unless the density has a maximum there."], "values": {"mean_charges_e": {"Sr": 1.27, "La": 1.4, "Pd": -0.69}, "mean_basin_volumes_Å3": {"Sr": 17.2, "La": 21.2, "Pd": 19.9}}, "structure": {"cell": {"a": 5.542, "c": 27.108}, "sites": [["Sr", "3a", 0, 0, 0], ["La", "3a", 0, 0, 0.1244], ["La", "3a", 0, 0, 0.501], ["La", "3a", 0, 0, 0.627], ["Pd", "3a", 0, 0, 0.3132], ["Pd", "3a", 0, 0, 0.8131], ["Pd", "9b", 0.166, 0.834, 0.3972], ["Pd", "9b", 0.1673, 0.8327, 0.8956]], "relaxed_in": "r²SCAN", "starting_structure": "a guess, made by putting other elements into a known structure and scaling its cell"}, "ground_state": {"method": "r²SCAN", "program": "our DFT code", "energy_above_hull_meV_per_atom": 36, "magnetic_order": "none"}, "run_times": {"this_property": ["Our DFT code, r²SCAN single point with Bader charges (12 atoms, 392 k-points): 77 s on 4 vCPUs (Intel Xeon)."]}}